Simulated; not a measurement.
{"series": "Pairs of an interstitial C with a defect on a site of Si in silicon, at the charge -1", "what_changes": "the partner", "about": "These values are gathered from the members' own records, and the series may have further members that aren't given here. A pair of members is compared in the methods that have both. The methods disagree on it if two put it in opposite orders, each by more than any stated margin, and it's otherwise too close to tell if one is within that margin. Signs are counted likewise. A percentage is null where the mean size is within the margin. Agreement between methods doesn't show that they're right.", "quantities": [{"quantity": "the relaxation volume with the Fermi level tied to the valence band's edge, in Å³", "methods_and_checks": ["Plane-wave PAW DFT, from supercells' stresses, with each method on its own lattice. Against measurements, and as a share of their mean size, HSE06 missed the volumes of 12 dopants in Si, Ge, GaAs and diamond by 20% on average, the pressure shifts of 16 levels in Si, Ge, GaAs and InP by 19%, and the traceless dipoles of 6 defects in Si and diamond by 26%, with every clear sign right. Most of those levels' shifts are largely the band's own. No other host was checked, and so no oxide or nitride."], "members": [{"member": "Al on a site of Si", "HSE06": 11.8, "DD-r²SCAN": 12.0, "r²SCAN": 11.9}, {"member": "As on a site of Si", "HSE06": 6.6, "DD-r²SCAN": 6.9, "r²SCAN": 6.8}, {"member": "B on a site of Si", "HSE06": -3.9, "DD-r²SCAN": -3.9, "r²SCAN": -4.1}, {"member": "C on a site of Si", "HSE06": -8.9, "DD-r²SCAN": -8.8, "r²SCAN": -9.1}, {"member": "Ga on a site of Si", "HSE06": 10.2, "DD-r²SCAN": 9.9, "r²SCAN": 9.8}, {"member": "In on a site of Si", "HSE06": 18.1, "DD-r²SCAN": 18.1, "r²SCAN": 18.1}, {"member": "N on a site of Si", "note": "At the charge -1 the added C has taken a site of Si, and the lattice nearby has made room for the Si that it ousted."}, {"member": "Pt on a site of Si", "HSE06": 0.4, "DD-r²SCAN": 0.7, "r²SCAN": 0.7}, {"member": "Sb on a site of Si", "HSE06": 16.3, "DD-r²SCAN": 16.5, "r²SCAN": 16.4}, {"member": "Sn on a site of Si", "HSE06": 18.0, "DD-r²SCAN": 18.2, "r²SCAN": 18.1}]}]}